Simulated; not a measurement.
{"series": "Adsorption of the methylchlorosilanes on hydroxylated monoclinic HfO₂(-111), with 2.3 terminal OH, 2.3 bridging OH and 2.3 H₂O per nm², beyond DFT", "what_changes": "the number of Cl", "about": "These values are gathered from the members' own records, and the series may have further members that aren't given here. A pair of members is compared in the methods that have both. The methods disagree on it if two put it in opposite orders, each by more than any stated margin, and it's otherwise too close to tell if one is within that margin. Signs are counted likewise. A percentage is null where the mean size is within the margin. Agreement between methods doesn't show that they're right.", "quantities": [{"quantity": "adsorption energy, in eV", "methods_and_checks": ["Plane-wave PAW DFT, with one adsorbate in a periodic slab's cell. A learned potential proposed the poses, r²SCAN+rVV10 relaxed the best, and the other functionals took its lowest structure, which they relaxed again on metals and left as it was elsewhere, so another form may be lower in them. Each value is for the lowest structure found in which the adsorbate stays whole, counted from the clean slab and the free adsorbate, and is negative for binding. A member that reacted in every start, or in effect in its lowest structure, is missing. Reactions weren't searched for and no barrier was calculated, so a member with no remark on a lower product may be only metastable too. Members can also differ in their cell, as each one's coverage shows, and unlike surfaces in their slab's thickness and in how fully they're ended. The methods beyond DFT are single points on r²SCAN+rVV10's structures. The RPA takes the whole slab and PBEsol's orbitals, and rSE adds renormalised single excitations. A CCSD(T)-corrected value is RPA+rSE's on the slab, or failing that r²SCAN+rVV10's, plus CCSD(T)'s difference from it on a capped cluster."], "members": [{"member": "SiMe3Cl", "note": "0.8 per nm²; Cl bonded to the surface's Hf at 3.06 Å, hydrogen-bonded; in r²SCAN+rVV10 its class is unchecked against measurements; in RPA+rSE its class is unchecked against measurements", "RPA+rSE": -0.64, "RPA": -0.48, "r²SCAN+rVV10": -0.68, "rev-vdW-DF2": -0.55, "RPBE-D3": -0.56, "HSE06-D3": -0.77, "ωB97M-V": -0.7}, {"member": "SiCl4", "note": "0.8 per nm²; Cl bonded to the surface's Hf at 2.62 Å, hydrogen-bonded, with 1 O–H bond of the slab opened; the search also met a lower product of a reaction, at -2.53 eV in r²SCAN+rVV10; in r²SCAN+rVV10 its class is unchecked against measurements; in RPA+rSE its class is unchecked against measurements", "RPA+rSE": -1.37, "RPA": -1.04, "r²SCAN+rVV10": -1.47, "rev-vdW-DF2": -1.04, "RPBE-D3": -0.71, "HSE06-D3": -1.62, "ωB97M-V": -1.6}], "agreement": {"margin": 0.05, "all methods": {"on_each_member's_sign": {"agree": 2, "disagree": 0}, "on_each_pair's_order": {"agree": 1, "disagree": 0}}, "RPA against RPA+rSE": {"on_each_member's_sign": {"agree": 2, "disagree": 0}, "on_each_pair's_order": {"agree": 1, "disagree": 0}, "mean_difference": 0.245, "mean_absolute_difference_as_percent_of_the_mean_size": 24.4, "mean_absolute_difference_in_changes_between_members_as_percent_of_their_mean_size": 23.3}, "r²SCAN+rVV10 against RPA+rSE": {"on_each_member's_sign": {"agree": 2, "disagree": 0}, "on_each_pair's_order": {"agree": 1, "disagree": 0}, "mean_difference": -0.07, "mean_absolute_difference_as_percent_of_the_mean_size": 7.0, "mean_absolute_difference_in_changes_between_members_as_percent_of_their_mean_size": 8.2}, "rev-vdW-DF2 against RPA+rSE": {"on_each_member's_sign": {"agree": 2, "disagree": 0}, "on_each_pair's_order": {"agree": 1, "disagree": 0}, "mean_difference": 0.21, "mean_absolute_difference_as_percent_of_the_mean_size": 20.9, "mean_absolute_difference_in_changes_between_members_as_percent_of_their_mean_size": 32.9}, "RPBE-D3 against RPA+rSE": {"on_each_member's_sign": {"agree": 2, "disagree": 0}, "on_each_pair's_order": {"agree": 1, "disagree": 0}, "mean_difference": 0.37, "mean_absolute_difference_as_percent_of_the_mean_size": 36.8, "mean_absolute_difference_in_changes_between_members_as_percent_of_their_mean_size": 79.5}, "HSE06-D3 against RPA+rSE": {"on_each_member's_sign": {"agree": 2, "disagree": 0}, "on_each_pair's_order": {"agree": 1, "disagree": 0}, "mean_difference": -0.19, "mean_absolute_difference_as_percent_of_the_mean_size": 18.9, "mean_absolute_difference_in_changes_between_members_as_percent_of_their_mean_size": 16.4}, "ωB97M-V against RPA+rSE": {"on_each_member's_sign": {"agree": 2, "disagree": 0}, "on_each_pair's_order": {"agree": 1, "disagree": 0}, "mean_difference": -0.145, "mean_absolute_difference_as_percent_of_the_mean_size": 14.4, "mean_absolute_difference_in_changes_between_members_as_percent_of_their_mean_size": 23.3}}}]}